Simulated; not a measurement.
{"subject": "Diffusion of Te along the Σ9 (221)[1-10] symmetric tilt boundary of Ag (fcc)", "series": ["Solutes and the host's own atoms diffusing along the Σ9 (221)[1-10] symmetric tilt boundary of Ag (fcc), in which the moving element changes", "Diffusion of Te along grain boundaries of Ag (fcc), in which the boundary changes", "Diffusion of Te along the Σ9 (221)[1-10] symmetric tilt boundary of metals, in which the host changes"], "method": "Plane-wave PAW r²SCAN, at a cutoff of 420 eV, with no spin–orbit coupling, zero-point energy, tunnelling or entropy. The periodic cell has 120 sites and one defect, 8.7 Å from its images. Its size is fixed, as are the atoms at its second boundary, 14.0 Å away. The perfect crystal's cell has 108 sites, and meshes that are about as dense. A learned potential proposed the defect's forms and the hops between them, some of several atoms at once, within about 4.5 Å of the boundary. An optimiser of ours then relaxed on r²SCAN's forces the forms that might be lowest, and the forms and saddles of the lowest routes, aiming at 0.03 eV/Å, on 5 k-points and with a Gaussian smearing of 0.25 eV. Those runs had no spin. Each relaxed hop was traced from end to end, in steps that move no atom by more than about 1 Å, so a short one may have no points but its ends and its top. No frequencies were calculated. Each energy is a single point on 28 k-points, with a search for lower electronic states, extrapolated from a smearing of 0.15 eV. There the program solves a few k-points and interpolates to the rest, and the search's trials take a coarser mesh. The other methods are such single points on r²SCAN's deciding structures, on 28 k-points, scaled to their own volume of Ag: PBEsol (330 eV, lengths × 0.9869) and RPBE (330 eV, lengths × 1.0255). Lengths, charges and moments are r²SCAN's. A route is a chain of hops that carries Te on without end, at least partly along the named direction, and its migration barrier is its highest point over that defect's lowest form. A guest and its vacancy or extra atom travel together, within about half the cell's width, so routes on which they part are left out. Each activation energy counts from the lowest state in its own cell, so where the boundary binds the mover it can have a higher one than the crystal and still carry more. An activation energy adds the cost of forming that defect from the lowest state of Te in the same cell, with the host's atoms taken from or given to the perfect crystal.", "known_errors": "In random cases without a gap, a second search, twice as hard and on another potential, changed the easiest direction's value by 0.03 eV on average (2% of the mean value), and by over 0.1 eV in 4 of 32, and the other direction's by 0.02 eV on average (1% of the mean value), and by over 0.1 eV in 3 of 32. In tests, mostly of metals' grain boundaries, a new search in a cell of about twice the area changed the easiest direction's value by 0.15 eV on average (8% of the mean value), and by over 0.1 eV in 7 of 12, and the other direction's by 0.13 eV on average (6% of the mean value), and by over 0.1 eV in 3 of 11. One ordered boundary or interface at 0 K isn't a real one, which is more disordered and has many routes.", "lab_check": "This sort missed its lab check, of activation energies in metals. Differences between guests in one metal were off by 0.41 eV, or 148% of their measured size. Differences between metals' self-diffusion were off by 0.50 eV, or 54% of their measured size. Most guests' measurements are of the triple product, which includes segregation, and were compared with the route's top over the guest in the perfect crystal. The median of three of our higher-energy boundaries stood for a polycrystal. Each was taken in its easiest direction, though a real polycrystal needs the harder ones too.", "clean_boundary": {"method": "r²SCAN", "crystal": "fcc", "sigma": 9, "disorientation_deg": 38.94, "energy_J_m2": 0.464, "excess_volume_A": 0.3, "work_of_separation_J_m2": 1.58, "roomiest_hole_radius_A": 2.25, "roomiest_hole_radius_in_the_bulk_A": 2.05, "repeat_in_coincidence_cells": 1, "found_by": "A search of 3,319 trials on interatomic potentials, ranked by the learned PET-MAD, varied the grains' slide, the boundary's number of atoms and its repeat, at the crystal's composition. r²SCAN relaxed the lowest candidates, and this is the lowest of those that ended soundly, or the simplest that ties with it."}, "doubts": ["Some of these results are doubtful; see the notes after them."], "in_the_perfect_crystal": [{"defect": "Te on a site", "searched": {"PET-MAD": {"starts": 5, "forms": 1}, "r²SCAN": {"forms": 1}}, "forms": [{"form": "A", "Te": {"neighbours_A": {"Ag": [2.98, 2.98, 2.98, 2.98, 2.98, 2.99, 2.99, 2.99, 2.99, 2.99, 2.99, 2.99]}, "next_atom_beyond_those_A": 4.13, "Voronoi_volume_A3": 18.8, "from_the_nearest_Ag_site_A": 0.0, "Bader_charge_e": -0.19}, "over_the_lowest_form_eV": {"r²SCAN": 0.0}}], "lowest_form_over_the_lowest_state_of_Te_here_eV": {"r²SCAN": 0.0, "PBEsol": 0.0, "RPBE": 0.0}}, {"defect": "Te in place of Ag, with one Ag vacancy", "searched": {"PET-MAD": {"starts": 20, "forms": 6, "paths": 9}, "r²SCAN": {"forms": 2, "paths": 2, "further_tops_looked_at": 2}}, "forms": [{"form": "A", "Te": {"neighbours_A": {"Ag": [2.89, 2.89, 2.89, 2.89, 2.98, 2.99, 3.07, 3.08, 3.08, 3.08, 3.13]}, "next_atom_beyond_those_A": 3.94, "Voronoi_volume_A3": 20.6, "from_the_nearest_Ag_site_A": 0.22, "Bader_charge_e": -0.2}, "emptiest_Ag_site_before_it_was_emptied": {"neighbours_A": {"Ag": [2.9, 2.9, 2.9, 2.9, 2.9, 2.9, 2.9, 2.9, 2.9, 2.9, 2.9, 2.9]}, "next_atom_beyond_those_A": 4.11, "Voronoi_volume_A3": 17.3}, "nearest_atom_to_that_site_now_A": 2.68, "Te_to_that_A": 2.68, "over_the_lowest_form_eV": {"r²SCAN": 0.0}}, {"form": "B", "Te": {"neighbours_A": {"Ag": [2.97, 2.98, 2.98, 2.98, 2.98, 2.98, 2.99, 2.99, 2.99, 2.99, 3.0, 3.01]}, "next_atom_beyond_those_A": 4.11, "Voronoi_volume_A3": 18.8, "from_the_nearest_Ag_site_A": 0.01, "Bader_charge_e": -0.19}, "emptiest_Ag_site_before_it_was_emptied": {"neighbours_A": {"Ag": [2.9, 2.9, 2.9, 2.9, 2.9, 2.9, 2.9, 2.9, 2.9, 2.9, 2.9, 2.9]}, "next_atom_beyond_those_A": 4.11, "Voronoi_volume_A3": 17.3}, "nearest_atom_to_that_site_now_A": 2.8, "Te_to_that_A": 5.02, "over_the_lowest_form_eV": {"r²SCAN": 0.32}}], "lowest_form_over_the_lowest_state_of_Te_here_eV": {"r²SCAN": 0.53, "PBEsol": 0.69, "RPBE": 0.41}, "main_hops": [{"hop": 1, "between_forms": ["A", "A"], "atoms_that_move_A": [["Te", 2.46]], "Te_at_the_top": {"neighbours_A": {"Ag": [2.75, 2.75, 2.75, 2.75, 3.2, 3.21, 3.21, 3.21]}, "next_atom_beyond_those_A": 3.82, "Voronoi_volume_A3": 23.0, "Bader_charge_e": -0.21}, "top_over_its_two_ends_eV": {"r²SCAN": [0.37, 0.37]}, "top_over_the_lowest_form_eV": {"r²SCAN": 0.37}}, {"hop": 2, "between_forms": ["A", "B"], "atoms_that_move_A": [["Ag", 2.77]], "Ag_at_the_top": {"neighbours_A": {"Ag": [2.68, 2.69, 2.69, 2.7]}, "next_atom_beyond_those_A": 3.07, "Voronoi_volume_A3": 21.9, "Bader_charge_e": 0.03}, "top_over_its_two_ends_eV": {"r²SCAN": [0.67, 0.35]}, "top_over_the_lowest_form_eV": {"r²SCAN": 0.67}}], "lowest_route_in_any_direction": {"hops_in_a_repeat": 7, "repeat_A": 2.9, "highest_hop": 2, "migration_barrier_eV": {"r²SCAN": 0.67, "PBEsol": 0.77, "RPBE": 0.57}}}, {"defect": "Te as an interstitial, or on a site beside an interstitial Ag atom", "not_calculated": "The learned potential put this defect's forms, and any routes that it found, over 1 eV above another's."}], "at_the_boundary": [{"defect": "Te on a site", "searched": {"PET-MAD": {"starts": 22, "forms": 6}, "r²SCAN": {"forms": 2}}, "forms": [{"form": "A", "Te": {"height_A": 0.57, "neighbours_A": {"Ag": [2.8, 2.92, 2.92, 2.94, 2.94, 2.95, 2.95, 2.96, 2.97, 2.99]}, "next_atom_beyond_those_A": 3.98, "Voronoi_volume_A3": 19.8, "from_the_nearest_Ag_site_A": 0.05, "Bader_charge_e": -0.21}, "over_the_lowest_form_eV": {"r²SCAN": 0.0}}], "lowest_form_over_the_lowest_state_of_Te_here_eV": {"r²SCAN": 0.0, "PBEsol": 0.0, "RPBE": 0.0}}, {"defect": "Te in place of Ag, with one Ag vacancy", "searched": {"PET-MAD": {"starts": 132, "forms": 98, "paths": 125}, "r²SCAN": {"forms": 8, "paths": 10, "further_tops_looked_at": 1}}, "forms": [{"form": "A", "Te": {"height_A": 0.12, "neighbours_A": {"Ag": [2.99, 3.0, 3.01, 3.02, 3.17, 3.17, 3.18, 3.19, 3.23, 3.33, 3.34]}, "next_atom_beyond_those_A": 3.76, "Voronoi_volume_A3": 23.8, "from_the_nearest_Ag_site_A": 1.22, "Bader_charge_e": -0.25}, "emptiest_Ag_site_before_it_was_emptied": {"height_A": 0.62, "neighbours_A": {"Ag": [2.72, 2.82, 2.83, 2.83, 2.85, 2.85, 2.86, 2.86, 2.9, 2.9]}, "next_atom_beyond_those_A": 3.98, "Voronoi_volume_A3": 17.9}, "nearest_atom_to_that_site_now_A": 1.66, "Te_to_that_A": 1.66, "over_the_lowest_form_eV": {"r²SCAN": 0.0}}, {"form": "B", "Te": {"height_A": 0.39, "neighbours_A": {"Ag": [2.86, 2.87, 2.94, 2.94, 2.98, 2.98, 3.1, 3.1, 3.11]}, "next_atom_beyond_those_A": 3.73, "Voronoi_volume_A3": 23.4, "from_the_nearest_Ag_site_A": 0.4, "Bader_charge_e": -0.24}, "emptiest_Ag_site_before_it_was_emptied": {"height_A": 1.22, "neighbours_A": {"Ag": [2.72, 2.83, 2.83, 2.87, 2.9, 2.9, 2.91, 2.91, 2.93, 2.93]}, "next_atom_beyond_those_A": 3.56, "Voronoi_volume_A3": 18.8}, "nearest_atom_to_that_site_now_A": 2.32, "Te_to_that_A": 2.32, "over_the_lowest_form_eV": {"r²SCAN": 0.12}}, {"form": "C", "Te": {"height_A": 0.77, "neighbours_A": {"Ag": [2.84, 2.84, 2.84, 2.96, 3.03, 3.15, 3.21, 3.24, 3.39, 3.45]}, "next_atom_beyond_those_A": 3.57, "Voronoi_volume_A3": 22.5, "from_the_nearest_Ag_site_A": 0.63, "Bader_charge_e": -0.21}, "emptiest_Ag_site_before_it_was_emptied": {"height_A": 0.62, "neighbours_A": {"Ag": [2.72, 2.82, 2.83, 2.83, 2.85, 2.85, 2.86, 2.86, 2.9, 2.9]}, "next_atom_beyond_those_A": 3.98, "Voronoi_volume_A3": 17.9}, "nearest_atom_to_that_site_now_A": 1.87, "Te_to_that_A": 2.34, "host_atoms_well_off_their_sites": 1, "over_the_lowest_form_eV": {"r²SCAN": 0.19}}, {"form": "D", "Te": {"height_A": 0.58, "neighbours_A": {"Ag": [2.84, 2.86, 2.89, 2.9, 2.9, 2.94, 2.95, 3.04, 3.07]}, "next_atom_beyond_those_A": 3.95, "Voronoi_volume_A3": 21.7, "from_the_nearest_Ag_site_A": 0.24, "Bader_charge_e": -0.23}, "emptiest_Ag_site_before_it_was_emptied": {"height_A": 1.22, "neighbours_A": {"Ag": [2.72, 2.83, 2.83, 2.87, 2.9, 2.9, 2.91, 2.91, 2.93, 2.93]}, "next_atom_beyond_those_A": 3.56, "Voronoi_volume_A3": 18.8}, "nearest_atom_to_that_site_now_A": 2.47, "Te_to_that_A": 2.61, "over_the_lowest_form_eV": {"r²SCAN": 0.23}}, {"form": "E", "Te": {"height_A": 0.56, "neighbours_A": {"Ag": [2.76, 2.89, 2.91, 2.91, 2.93, 2.96, 2.96, 2.98, 3.0, 3.02]}, "next_atom_beyond_those_A": 4.01, "Voronoi_volume_A3": 19.6, "from_the_nearest_Ag_site_A": 0.14, "Bader_charge_e": -0.22}, "emptiest_Ag_site_before_it_was_emptied": {"height_A": 1.22, "neighbours_A": {"Ag": [2.72, 2.83, 2.83, 2.87, 2.9, 2.9, 2.91, 2.91, 2.93, 2.93]}, "next_atom_beyond_those_A": 3.56, "Voronoi_volume_A3": 18.8}, "nearest_atom_to_that_site_now_A": 2.44, "Te_to_that_A": 3.84, "over_the_lowest_form_eV": {"r²SCAN": 0.45}}], "lowest_form_over_the_lowest_state_of_Te_here_eV": {"r²SCAN": 0.12, "PBEsol": 0.14, "RPBE": 0.14}, "main_hops": [{"hop": 1, "between_forms": ["A", "C"], "atoms_that_move_A": [["Ag", 2.61], ["Ag", 1.94], ["Te", 1.1]], "Te_at_the_top": {"height_A": 0.3, "neighbours_A": {"Ag": [2.92, 2.96, 3.01, 3.03, 3.06, 3.09, 3.09, 3.16, 3.3, 3.44, 3.57]}, "next_atom_beyond_those_A": 3.67, "Voronoi_volume_A3": 22.5, "Bader_charge_e": -0.23}, "top_over_its_two_ends_eV": {"r²SCAN": [0.39, 0.19]}, "top_over_the_lowest_form_eV": {"r²SCAN": 0.39}}, {"hop": 2, "between_forms": ["B", "D"], "atoms_that_move_A": [["Ag", 2.62], ["Ag", 2.46]], "Ag_at_the_top": {"height_A": 0.69, "neighbours_A": {"Ag": [2.73, 2.76, 2.79, 2.87, 3.01, 3.24, 3.38], "Te": [2.93]}, "next_atom_beyond_those_A": 3.53, "Voronoi_volume_A3": 21.3, "Bader_charge_e": 0.07}, "top_over_its_two_ends_eV": {"r²SCAN": [0.32, 0.21]}, "top_over_the_lowest_form_eV": {"r²SCAN": 0.44}}, {"hop": 3, "between_forms": ["A", "D"], "atoms_that_move_A": [["Ag", 2.64], ["Ag", 2.46], ["Te", 1.85]], "Te_at_the_top": {"height_A": 0.47, "neighbours_A": {"Ag": [2.85, 2.9, 2.9, 2.91, 2.92, 2.93, 2.94, 3.03, 3.03]}, "next_atom_beyond_those_A": 3.69, "Voronoi_volume_A3": 20.5, "Bader_charge_e": -0.24}, "top_over_its_two_ends_eV": {"r²SCAN": [0.45, 0.22]}, "top_over_the_lowest_form_eV": {"r²SCAN": 0.45}}, {"hop": 4, "between_forms": ["E", "one that isn't listed"], "atoms_that_move_A": [["Ag", 2.15]], "Ag_at_the_top": {"height_A": 0.34, "neighbours_A": {"Ag": [2.78, 2.78, 2.81, 2.94, 2.97, 3.19, 3.21, 3.31, 3.43], "Te": [2.97]}, "next_atom_beyond_those_A": 3.68, "Voronoi_volume_A3": 22.7, "Bader_charge_e": 0.06}, "top_over_the_lowest_form_eV": {"r²SCAN": 0.46}}, {"hop": 5, "between_forms": ["D", "one that isn't listed"], "atoms_that_move_A": [["Ag", 2.78]], "Ag_at_the_top": {"height_A": 0.26, "neighbours_A": {"Ag": [2.66, 2.8, 2.8, 2.94, 3.0, 3.18, 3.26, 3.34], "Te": [2.82]}, "next_atom_beyond_those_A": 3.55, "Voronoi_volume_A3": 21.5, "Bader_charge_e": 0.04}, "top_over_the_lowest_form_eV": {"r²SCAN": 0.46}}, {"hop": 6, "between_forms": ["one that isn't listed", "C"], "atoms_that_move_A": [["Ag", 2.62], ["Ag", 1.74], ["Ag", 1.23]], "Ag_at_the_top": {"height_A": 0.94, "neighbours_A": {"Ag": [2.69, 2.72, 2.72, 2.75, 2.86, 2.95]}, "next_atom_beyond_those_A": 3.25, "Voronoi_volume_A3": 19.9, "Bader_charge_e": 0.01}, "top_over_the_lowest_form_eV": {"r²SCAN": 0.5}}, {"hop": 7, "between_forms": ["E", "D"], "atoms_that_move_A": [["Ag", 2.64], ["Ag", 2.43]], "Ag_at_the_top": {"height_A": 0.61, "neighbours_A": {"Ag": [2.75, 2.78, 2.79, 2.8, 2.81, 2.94]}, "next_atom_beyond_those_A": 3.35, "Voronoi_volume_A3": 20.7, "Bader_charge_e": 0.03}, "top_over_its_two_ends_eV": {"r²SCAN": [0.07, 0.29]}, "top_over_the_lowest_form_eV": {"r²SCAN": 0.52}}], "lowest_route_along_[1-10]": {"hops_in_a_repeat": 6, "repeat_A": {"[1-10]": 2.9, "[11-4]": 0.0}, "highest_hop": 2, "migration_barrier_eV": {"r²SCAN": 0.44, "PBEsol": 0.53, "RPBE": 0.33}}, "lowest_route_along_[11-4]": {"hops_in_a_repeat": 18, "repeat_A": {"[1-10]": 2.9, "[11-4]": 8.71}, "highest_hop": 7, "migration_barrier_eV": {"r²SCAN": 0.52, "PBEsol": 0.59, "RPBE": 0.4}}}, {"defect": "Te as an interstitial, or on a site beside an interstitial Ag atom", "searched": {"PET-MAD": {"starts": 143, "forms": 26, "paths": 388}, "r²SCAN": {"forms": 10, "paths": 9, "further_tops_looked_at": 6}}, "forms": [{"form": "A", "Te": {"height_A": 0.57, "neighbours_A": {"Ag": [2.84, 2.9, 2.91, 2.92, 2.99, 3.0, 3.03, 3.04, 3.05, 3.06]}, "next_atom_beyond_those_A": 3.82, "Voronoi_volume_A3": 20.7, "from_the_nearest_Ag_site_A": 0.07, "Bader_charge_e": -0.22}, "Ag_atom_farthest_off_a_site": {"height_A": 0.54, "neighbours_A": {"Ag": [2.59, 2.61, 2.67, 2.67, 2.68, 2.74, 2.75, 2.81]}, "next_atom_beyond_those_A": 3.4, "Voronoi_volume_A3": 16.7, "from_the_nearest_Ag_site_A": 2.17}, "Te_to_that_A": 3.82, "host_atoms_well_off_their_sites": 1, "over_the_lowest_form_eV": {"r²SCAN": 0.0}}, {"form": "B", "Te": {"height_A": 0.65, "neighbours_A": {"Ag": [2.7, 2.75, 2.78, 2.78, 2.98, 2.98, 3.16, 3.24, 3.25]}, "next_atom_beyond_those_A": 3.54, "Voronoi_volume_A3": 20.4, "from_the_nearest_Ag_site_A": 0.53, "Bader_charge_e": -0.16}, "Ag_atom_farthest_off_a_site": {"height_A": 0.5, "neighbours_A": {"Ag": [2.61, 2.65, 2.65, 2.73, 2.74, 2.79, 2.79], "Te": [2.75]}, "next_atom_beyond_those_A": 3.64, "Voronoi_volume_A3": 17.1, "from_the_nearest_Ag_site_A": 2.21}, "Te_to_that_A": 2.75, "host_atoms_well_off_their_sites": 1, "over_the_lowest_form_eV": {"r²SCAN": 0.11}}, {"form": "C", "Te": {"height_A": 1.15, "neighbours_A": {"Ag": [2.78, 2.89, 2.91, 2.96, 2.99, 3.0, 3.0, 3.03, 3.04, 3.07]}, "next_atom_beyond_those_A": 3.62, "Voronoi_volume_A3": 20.4, "from_the_nearest_Ag_site_A": 0.08, "Bader_charge_e": -0.19}, "Ag_atom_farthest_off_a_site": {"height_A": 0.6, "neighbours_A": {"Ag": [2.57, 2.63, 2.66, 2.66, 2.69, 2.71, 2.72, 2.73]}, "next_atom_beyond_those_A": 3.49, "Voronoi_volume_A3": 16.3, "from_the_nearest_Ag_site_A": 2.07}, "Te_to_that_A": 4.15, "host_atoms_well_off_their_sites": 1, "over_the_lowest_form_eV": {"r²SCAN": 0.15}}, {"form": "D", "Te": {"height_A": 0.14, "neighbours_A": {"Ag": [2.72, 2.76, 2.77, 2.78, 2.82, 2.85]}, "next_atom_beyond_those_A": 3.16, "Voronoi_volume_A3": 20.5, "from_the_nearest_Ag_site_A": 1.16, "Bader_charge_e": -0.15}, "Ag_atom_farthest_off_a_site": {"height_A": 0.06, "neighbours_A": {"Ag": [2.7, 2.72, 2.73, 2.79, 2.79, 2.82, 2.86, 2.88, 3.18, 3.26, 3.45]}, "next_atom_beyond_those_A": 3.92, "Voronoi_volume_A3": 17.9, "from_the_nearest_Ag_site_A": 1.79}, "Te_to_that_A": 3.94, "host_atoms_well_off_their_sites": 3, "over_the_lowest_form_eV": {"r²SCAN": 0.27}}], "lowest_form_over_the_lowest_state_of_Te_here_eV": {"r²SCAN": 0.71, "PBEsol": 0.83, "RPBE": 0.66}, "main_hops": [{"hop": 1, "between_forms": ["D", "C"], "atoms_that_move_A": [["Ag", 2.01], ["Ag", 1.98], ["Ag", 1.77], ["Te", 1.1]], "Te_at_the_top": {"height_A": 0.51, "neighbours_A": {"Ag": [2.73, 2.79, 2.8, 2.82, 2.82, 2.92]}, "next_atom_beyond_those_A": 3.35, "Voronoi_volume_A3": 20.7, "Bader_charge_e": -0.17}, "top_over_its_two_ends_eV": {"r²SCAN": [0.18, 0.3]}, "top_over_the_lowest_form_eV": {"r²SCAN": 0.45}}, {"hop": 2, "between_forms": ["one that isn't listed", "D"], "atoms_that_move_A": [["Ag", 2.13], ["Ag", 1.86], ["Te", 1.73]], "Te_at_the_top": {"height_A": 0.07, "neighbours_A": {"Ag": [2.73, 2.74, 2.78, 2.79, 2.8, 2.93, 2.96, 3.16, 3.37]}, "next_atom_beyond_those_A": 3.54, "Voronoi_volume_A3": 19.6, "Bader_charge_e": -0.16}, "top_over_the_lowest_form_eV": {"r²SCAN": 0.49}}, {"hop": 3, "between_forms": ["B", "A"], "atoms_that_move_A": [["Ag", 3.02]], "Ag_at_the_top": {"height_A": 0.57, "neighbours_A": {"Ag": [2.55, 2.55, 2.64, 2.73, 2.75, 2.81], "Te": [2.83]}, "next_atom_beyond_those_A": 3.39, "Voronoi_volume_A3": 17.7, "Bader_charge_e": -0.01}, "top_over_its_two_ends_eV": {"r²SCAN": [0.44, 0.55]}, "top_over_the_lowest_form_eV": {"r²SCAN": 0.55}}, {"hop": 4, "between_forms": ["D", "B"], "atoms_that_move_A": [["Ag", 2.36], ["Ag", 2.17], ["Te", 2.04], ["Ag", 1.79], ["Ag", 1.15]], "Te_at_the_top": {"height_A": 0.28, "neighbours_A": {"Ag": [2.75, 2.8, 2.9, 2.93, 2.95, 3.04, 3.04, 3.07, 3.34, 3.4]}, "next_atom_beyond_those_A": 3.62, "Voronoi_volume_A3": 20.9, "Bader_charge_e": -0.21}, "top_over_its_two_ends_eV": {"r²SCAN": [0.32, 0.47]}, "top_over_the_lowest_form_eV": {"r²SCAN": 0.58}}], "lowest_route_along_[1-10]": {"highest_hop": 1, "migration_barrier_eV": {"r²SCAN": 0.45, "PBEsol": 0.48, "RPBE": 0.39}}, "lowest_route_along_[11-4]": {"hops_in_a_repeat": 10, "repeat_A": {"[1-10]": 2.9, "[11-4]": 8.71}, "highest_hop": 4, "migration_barrier_eV": {"r²SCAN": 0.58, "PBEsol": 0.68, "RPBE": 0.52}}}], "result": {"in the perfect crystal": {"carried_in_r²SCAN_by": "Te in place of Ag, with one Ag vacancy", "activation_energy_eV": {"r²SCAN": 1.19, "PBEsol": 1.45, "RPBE": 0.99}}, "along [1-10]": {"carried_in_r²SCAN_by": "Te in place of Ag, with one Ag vacancy", "activation_energy_eV": {"r²SCAN": 0.56, "PBEsol": 0.67, "RPBE": 0.47}}, "along [11-4]": {"carried_in_r²SCAN_by": "Te in place of Ag, with one Ag vacancy", "activation_energy_eV": {"r²SCAN": 0.64, "PBEsol": 0.73, "RPBE": 0.54}}, "segregation_energy_eV_negative_if_bound": {"r²SCAN": -0.34, "PBEsol": -0.34, "RPBE": -0.27}, "easiest_top_over_the_lowest_state_in_the_perfect_crystal_eV": {"r²SCAN": 0.22, "PBEsol": 0.33, "RPBE": 0.21}, "easiest_direction_less_the_perfect_crystal_eV": {"r²SCAN": -0.63, "PBEsol": -0.78, "RPBE": -0.51}, "agreement": "The methods agree on the sign. In r²SCAN, PBEsol and RPBE the activation energy is lower along the boundary. They span 0.27 eV, or 35% of the largest.", "with_the_segregation_energy_counted": {"about": "That difference plus the segregation energy is the change in the activation energy of the flux of Te, while it's dilute and in equilibrium with the perfect crystal. A strongly bound one soon fills its sites, and then gains less.", "easiest_direction_less_the_perfect_crystal_eV": {"r²SCAN": -0.97, "PBEsol": -1.13, "RPBE": -0.78}, "agreement": "The methods agree on the sign. In r²SCAN, PBEsol and RPBE that flux has a lower activation energy along the boundary. They span 0.35 eV, or 31% of the largest."}, "log10_rates": {"about": "The common logarithm of (kT/h) exp(−E/kT), per second, with that activation energy as E. The prefactor is assumed, and entropies and correlation are left out, so it may be off by a few powers of ten.", "at_100_C": {"easiest direction": {"r²SCAN": 5.3, "PBEsol": 3.8, "RPBE": 6.5, "spread": 2.7}, "perfect crystal": {"r²SCAN": -3.2, "PBEsol": -6.7, "RPBE": -0.5, "spread": 6.2}}, "at_400_C": {"easiest direction": {"r²SCAN": 9.0, "PBEsol": 8.1, "RPBE": 9.6, "spread": 1.5}, "perfect crystal": {"r²SCAN": 4.2, "PBEsol": 2.3, "RPBE": 5.7, "spread": 3.4}}}}, "structures": {"of": "Te in place of Ag, with one Ag vacancy, at the boundary, relaxed in r²SCAN", "cell_A": [[8.7081, 0.0, 0.0], [0.0, 8.7081, 0.0], [0.0, 0.0, 27.9773]], "boundary_at_z_A": 13.99, "symbols": "Ag Ag Ag Ag Ag Ag Ag Ag Ag Ag Ag Ag Ag Ag Ag Ag Ag Ag Ag Ag Ag Ag Ag Ag Ag Ag Ag Ag Ag Ag Ag Ag Ag Ag Ag Ag Ag Ag Ag Ag Ag Ag Ag Ag Ag Ag Ag Ag Ag Ag Ag Ag Ag Ag Ag Ag Ag Ag Ag Ag Ag Ag Ag Ag Ag Ag Ag Ag Ag Ag Ag Ag Ag Ag Ag Ag Ag Ag Ag Ag Ag Ag Ag Ag Ag Ag Ag Ag Ag Ag Ag Ag Ag Ag Ag Ag Ag Ag Ag Ag Ag Ag Ag Ag Ag Ag Ag Ag Ag Ag Ag Ag Ag Ag Ag Ag Ag Ag Te", "lowest_form_A": [[1.45, 1.01, 0.62], [0.0, 3.36, 1.22], [1.45, 5.84, 1.8], [0.0, 1.49, 26.17], [1.45, 7.72, 26.75], [0.0, 5.37, 27.36], [4.35, 1.01, 0.62], [2.9, 3.36, 1.22], [4.35, 5.84, 1.8], [2.9, 1.49, 26.17], [4.35, 7.72, 26.75], [2.9, 5.37, 27.36], [7.26, 1.01, 0.62], [5.8, 3.36, 1.22], [7.26, 5.84, 1.8], [5.8, 1.49, 26.17], [7.26, 7.72, 26.75], [5.8, 5.37, 27.36], [0.0, 8.2, 2.54], [1.45, 1.91, 3.3], [-0.0, 4.36, 3.91], [1.45, 6.76, 4.59], [-0.0, 0.45, 5.33], [1.45, 2.89, 5.98], [-0.01, 5.32, 6.66], [1.45, 7.7, 7.37], [-0.0, 1.41, 8.04], [1.44, 3.86, 8.69], [-0.0, 6.27, 9.44], [1.44, 8.66, 10.14], [0.0, 2.4, 10.7], [1.44, 4.82, 11.47], [-0.01, 7.15, 12.23], [0.01, 3.27, 13.38], [0.01, 5.44, 15.09], [1.45, 3.03, 15.86], [-0.0, 0.56, 16.52], [1.44, 6.85, 17.17], [-0.01, 4.42, 17.88], [1.45, 2.0, 18.58], [0.0, 8.28, 19.26], [1.44, 5.85, 19.93], [-0.01, 3.43, 20.62], [1.45, 1.02, 21.32], [-0.0, 7.3, 22.0], [1.45, 4.86, 22.66], [-0.0, 2.44, 23.39], [1.45, 0.04, 24.07], [-0.0, 6.29, 24.68], [1.45, 3.85, 25.44], [2.9, 8.2, 2.54], [4.35, 1.91, 3.29], [2.9, 4.36, 3.91], [4.35, 6.76, 4.58], [2.9, 0.45, 5.32], [4.34, 2.89, 5.97], [2.9, 5.31, 6.66], [4.35, 7.7, 7.35], [2.89, 1.42, 8.04], [4.35, 3.86, 8.68], [2.89, 6.27, 9.44], [4.35, 8.65, 10.07], [2.88, 2.4, 10.7], [4.34, 4.81, 11.48], [2.9, 7.15, 12.23], [4.36, 0.97, 12.7], [2.88, 3.27, 13.38], [4.36, 7.76, 14.61], [2.88, 5.44, 15.09], [4.35, 2.95, 15.82], [2.89, 0.56, 16.52], [4.34, 6.83, 17.25], [2.9, 4.42, 17.87], [4.34, 1.99, 18.57], [2.89, 8.28, 19.26], [4.35, 5.85, 19.95], [2.9, 3.43, 20.62], [4.34, 1.01, 21.33], [2.9, 7.3, 21.99], [4.36, 4.85, 22.66], [2.9, 2.44, 23.39], [4.35, 0.04, 24.07], [2.9, 6.29, 24.68], [4.35, 3.85, 25.44], [5.8, 8.2, 2.53], [7.26, 1.91, 3.29], [5.8, 4.36, 3.91], [7.26, 6.76, 4.58], [5.8, 0.45, 5.31], [7.25, 2.89, 5.97], [5.8, 5.31, 6.63], [7.24, 7.7, 7.35], [5.8, 1.42, 8.02], [7.25, 3.86, 8.68], [5.8, 6.24, 9.43], [7.25, 8.65, 10.07], [5.79, 2.42, 10.69], [7.26, 4.81, 11.48], [5.8, 7.17, 12.2], [7.24, 0.97, 12.7], [5.8, 3.29, 13.4], [7.23, 7.75, 14.61], [5.8, 5.4, 15.16], [7.24, 2.96, 15.82], [5.8, 0.57, 16.53], [7.26, 6.83, 17.25], [5.8, 4.4, 17.9], [7.26, 1.99, 18.57], [5.8, 8.29, 19.29], [7.25, 5.85, 19.95], [5.8, 3.41, 20.62], [7.26, 1.01, 21.33], [5.8, 7.3, 22.01], [7.25, 4.85, 22.66], [5.8, 2.44, 23.39], [7.26, 0.04, 24.06], [5.8, 6.29, 24.69], [7.26, 3.85, 25.44], [1.44, 0.48, 13.87]], "top_of_the_easiest_route_A": [[1.45, 1.01, 0.62], [0.0, 3.36, 1.22], [1.45, 5.84, 1.8], [0.0, 1.49, 26.17], [1.45, 7.72, 26.75], [0.0, 5.37, 27.36], [4.35, 1.01, 0.62], [2.9, 3.36, 1.22], [4.35, 5.84, 1.8], [2.9, 1.49, 26.17], [4.35, 7.72, 26.75], [2.9, 5.37, 27.36], [7.26, 1.01, 0.62], [5.8, 3.36, 1.22], [7.26, 5.84, 1.8], [5.8, 1.49, 26.17], [7.26, 7.72, 26.75], [5.8, 5.37, 27.36], [-0.0, 8.2, 2.54], [1.44, 1.92, 3.29], [-0.02, 4.38, 3.9], [1.43, 6.79, 4.58], [-0.02, 0.48, 5.32], [1.42, 2.92, 5.97], [-0.03, 5.35, 6.63], [1.41, 7.75, 7.35], [-0.04, 1.46, 8.03], [1.4, 3.91, 8.68], [-0.06, 6.32, 9.4], [1.41, 8.73, 10.15], [-0.03, 2.44, 10.68], [1.4, 4.91, 11.42], [-0.05, 7.34, 12.17], [1.51, 0.16, 14.1], [0.54, 6.08, 14.68], [1.5, 2.88, 15.89], [0.04, 0.48, 16.54], [1.55, 6.78, 17.18], [0.04, 4.38, 17.84], [1.48, 1.95, 18.59], [0.06, 8.23, 19.28], [1.49, 5.81, 19.94], [0.03, 3.39, 20.62], [1.48, 0.98, 21.33], [0.03, 7.26, 22.0], [1.47, 4.83, 22.66], [0.02, 2.43, 23.4], [1.47, 0.02, 24.07], [0.01, 6.28, 24.69], [1.46, 3.84, 25.44], [2.9, 8.2, 2.53], [4.34, 1.93, 3.29], [2.88, 4.38, 3.9], [4.33, 6.78, 4.58], [2.88, 0.48, 5.32], [4.32, 2.92, 5.96], [2.86, 5.35, 6.64], [4.32, 7.73, 7.35], [2.86, 1.46, 8.02], [4.3, 3.91, 8.66], [2.84, 6.32, 9.41], [4.29, 8.7, 10.07], [2.84, 2.45, 10.69], [4.27, 4.88, 11.47], [2.82, 7.21, 12.24], [4.22, 0.96, 12.72], [2.8, 3.21, 13.38], [4.3, 7.73, 14.62], [3.14, 5.29, 15.19], [4.37, 2.83, 15.84], [2.92, 0.5, 16.57], [4.44, 6.78, 17.28], [2.94, 4.36, 17.91], [4.39, 1.94, 18.61], [2.95, 8.23, 19.29], [4.4, 5.8, 19.97], [2.93, 3.38, 20.64], [4.38, 0.98, 21.35], [2.93, 7.26, 22.01], [4.38, 4.82, 22.68], [2.92, 2.42, 23.4], [4.37, 0.02, 24.08], [2.91, 6.27, 24.69], [4.36, 3.84, 25.45], [5.8, 8.2, 2.53], [7.25, 1.92, 3.29], [5.79, 4.38, 3.9], [7.24, 6.78, 4.57], [5.78, 0.48, 5.3], [7.23, 2.92, 5.96], [5.77, 5.34, 6.63], [7.21, 7.74, 7.34], [5.76, 1.46, 8.01], [7.21, 3.91, 8.68], [5.75, 6.3, 9.4], [7.2, 8.71, 10.06], [5.72, 2.46, 10.68], [7.15, 4.91, 11.42], [5.74, 7.26, 12.19], [7.2, 1.05, 12.69], [5.6, 3.34, 13.39], [7.18, 7.86, 14.6], [5.98, 5.39, 15.19], [7.21, 2.83, 15.89], [5.81, 0.49, 16.61], [7.37, 6.77, 17.22], [5.85, 4.35, 17.9], [7.31, 1.94, 18.59], [5.86, 8.23, 19.32], [7.3, 5.81, 19.94], [5.84, 3.38, 20.64], [7.29, 0.99, 21.34], [5.84, 7.26, 22.02], [7.28, 4.83, 22.66], [5.82, 2.42, 23.4], [7.27, 0.02, 24.07], [5.82, 6.27, 24.69], [7.26, 3.84, 25.44], [-0.08, 3.46, 13.51]]}, "notes_on_the_results": {"doubts": ["For Te as an interstitial, or on a site beside an interstitial Ag atom, at the boundary: at its highest point along [11-4] the two sides have sheared by 0.4 Å, which one defect couldn't do to a wide boundary, so that barrier may depend on the cell's width.", "For Te as an interstitial, or on a site beside an interstitial Ag atom, at the boundary: its highest hop along [1-10] moves 4 atoms at once, by 6.9 Å in all, in a cell only 8.7 Å wide, so its barrier may depend on that width.", "For Te as an interstitial, or on a site beside an interstitial Ag atom, at the boundary: its highest hop along [11-4] moves 5 atoms at once, by 9.5 Å in all, in a cell only 8.7 Å wide, so its barrier may depend on that width."]}, "run_times": ["search for forms and paths on the learned potential PET-MAD, 18 runs (107 to 121 atoms): 2 to 2,452 s each on 8 vCPUs (AMD EPYC, Intel Xeon).", "search for forms and paths on the learned potential PET-MAD, 2 runs (119 to 121 atoms): 847 to 1,815 s each on 16 vCPUs (AMD EPYC).", "r²SCAN relaxations of forms, paths and saddles in the DFT code, 48 runs (107 to 121 atoms): 167 to 3,328 s each on 8 vCPUs (AMD EPYC, Intel Xeon).", "r²SCAN single point, with a search for lower electronic states, in the DFT code, 21 runs (107 to 121 atoms): 33 to 46 s each on one H200.", "PBEsol stresses of the perfect crystal, for its lattice, in the DFT code (1 atoms): 7 s on 16 vCPUs (AMD EPYC).", "PBEsol single point, with a search for lower electronic states, in the DFT code, 8 runs (107 to 121 atoms): 18 to 24 s each on one H200.", "RPBE stresses of the perfect crystal, for its lattice, in the DFT code (1 atoms): 5 s on 16 vCPUs (AMD EPYC).", "RPBE single point, with a search for lower electronic states, in the DFT code, 7 runs (107 to 121 atoms): 11 to 24 s each on one H200.", "r²SCAN single point, with a search for lower electronic states, in the DFT code, 4 runs (108 to 119 atoms): 186 to 956 s each on 16 vCPUs (AMD EPYC, Intel Xeon).", "PBEsol single point, with a search for lower electronic states, in the DFT code, 7 runs (108 to 120 atoms): 62 to 436 s each on 16 vCPUs (AMD EPYC, Intel Xeon).", "RPBE single point, with a search for lower electronic states, in the DFT code, 7 runs (108 to 120 atoms): 65 to 542 s each on 16 vCPUs (AMD EPYC, Intel Xeon).", "RPBE single point, with a search for lower electronic states, in the DFT code (108 atoms): 14 s on one H100.", "r²SCAN single point, with a search for lower electronic states, in the DFT code, 3 runs (107 atoms): 35 s each on one H100."]}